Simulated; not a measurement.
{"formula": "ZrPtIn2", "space_group": "Cmcm", "property": "Bader charges", "method": {"name": "r²SCAN, with Bader's analysis of the density", "program": "our DFT code", "known_error": "In our tests on over 100 crystals, our DFT code's and VASP's mean charges of an element differed by 0.01 e in the median, and by about 0.3 e at most, in perchlorates, where our DFT code's match a calculation with all the electrons."}, "notes": ["A Bader charge is not an oxidation state: in a salt it's usually smaller, and in an alloy it also counts how the atoms share the space.", "Our own script averages the atoms' charges, and gives any maximum of the density on a bond between two like atoms of a non-metal or metalloid to those atoms.", "Electrons between the atoms, as in an electride, count as an atom's unless the density has a maximum there.", "The values leave out spin–orbit coupling."], "values": {"mean_charges_e": {"Zr": 1.5, "Pt": -1.69, "In": 0.09}, "mean_basin_volumes_Å3": {"Zr": 16.8, "Pt": 24.6, "In": 20.1}}, "structure": {"cell": {"a": 4.216, "b": 10.259, "c": 7.549}, "sites": [["Zr", "4c", 0, 0.0667, 0.25], ["Pt", "4c", 0, 0.7754, 0.25], ["In", "8f", 0, 0.3679, 0.0502]], "relaxed_in": "r²SCAN", "starting_structure": "a guess, made by putting other elements into a known structure and scaling its cell"}, "ground_state": {"method": "r²SCAN", "program": "our DFT code", "energy_above_hull_meV_per_atom": 123, "magnetic_order": "none"}, "run_times": {"this_property": ["Our DFT code, r²SCAN single point with Bader charges (8 atoms, 540 k-points): 46 s on 4 vCPUs (Intel Xeon)."]}}